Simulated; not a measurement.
{"series": "On bare amorphous HfO₂, HL hands one L to one Hf atom, while the rest of it bonds to an O atom", "what_changes": "the ligand L", "about": "These values are gathered from the members' own records, and the series may have further members that aren't given here. A pair of members is compared in the methods that have both. The methods disagree on it if two put it in opposite orders, each by more than any stated margin, and it's otherwise too close to tell if one is within that margin. Signs are counted likewise. A percentage is null where the mean size is within the margin. Agreement between methods doesn't show that they're right.", "quantities": [{"quantity": "the adsorption energy, in eV", "methods_and_checks": ["A model of a step in thermal atomic layer etching. Materials and reagents are varied systematically, so this pair needn't be a known or workable etch. A star marks what is bound to the surface. Each gas is the one written molecule, though some would condense or form dimers, as those of Al and Ga do strongly. Plane-wave PAW DFT on slabs in the DFT code, with no zero-point terms. A learned potential proposed the structures, r²SCAN+rVV10 converged them, and any other method is a single point on those. This sort of step hasn't been checked against measurements on surfaces. RPBE has no dispersion term, so can put a state that dispersion binds, as it does a large adsorbed molecule, far too high. The methods' agreement is therefore also counted without it. A search with twice the effort and another seed led DFT to a highest saddle or a product over 0.1 eV lower in 8 of 28 repeated cases (by up to 1.19 eV), and to another sort of outcome in 3. On bare oxides alone, it found a lower one in 4 of 7."], "members": [{"member": "acac", "note": "O* + Hacac → O–H* + acac*. acac is acetylacetonate. Its own record lists a doubt. ", "r²SCAN+rVV10": -1.93, "HSE06-D3(BJ)": -1.93, "rev-vdW-DF2": -1.64, "RPBE": -0.49, "ωB97M-V": -2.01}, {"member": "acnac", "note": "O* + Hacnac → O–H* + acnac*. acnac is 4-iminopent-2-en-2-olate. Its own record lists a doubt.", "r²SCAN+rVV10": -2.52, "HSE06-D3(BJ)": -2.53, "rev-vdW-DF2": -2.2, "RPBE": -0.89, "ωB97M-V": -2.57}, {"member": "hfac", "note": "O* + Hhfac → O–H* + hfac*. hfac is hexafluoroacetylacetonate. Its own record lists a doubt.", "r²SCAN+rVV10": -1.71, "HSE06-D3(BJ)": -1.59, "rev-vdW-DF2": -1.36, "RPBE": -0.08, "ωB97M-V": -1.73}, {"member": "tfac", "note": "O* + Htfac → O–H* + tfac*. tfac is trifluoroacetylacetonate. Its own record lists a doubt.", "r²SCAN+rVV10": -1.78, "HSE06-D3(BJ)": -1.71, "rev-vdW-DF2": -1.47, "RPBE": -0.31, "ωB97M-V": -1.85}], "agreement": {"margin": 0.03, "all methods but RPBE": {"on_each_member's_sign": {"agree": 4, "disagree": 0}, "on_each_pair's_order": {"agree": 6, "disagree": 0}}, "all methods": {"on_each_member's_sign": {"agree": 4, "disagree": 0}, "on_each_pair's_order": {"agree": 6, "disagree": 0}}, "HSE06-D3(BJ) against r²SCAN+rVV10": {"on_each_member's_sign": {"agree": 4, "disagree": 0}, "on_each_pair's_order": {"agree": 6, "disagree": 0}, "mean_difference": 0.045, "mean_absolute_difference_as_percent_of_the_mean_size": 2.5, "mean_absolute_difference_in_changes_between_members_as_percent_of_their_mean_size": 17.8}, "rev-vdW-DF2 against r²SCAN+rVV10": {"on_each_member's_sign": {"agree": 4, "disagree": 0}, "on_each_pair's_order": {"agree": 6, "disagree": 0}, "mean_difference": 0.317, "mean_absolute_difference_as_percent_of_the_mean_size": 16.0, "mean_absolute_difference_in_changes_between_members_as_percent_of_their_mean_size": 7.4}, "ωB97M-V against r²SCAN+rVV10": {"on_each_member's_sign": {"agree": 4, "disagree": 0}, "on_each_pair's_order": {"agree": 6, "disagree": 0}, "mean_difference": -0.055, "mean_absolute_difference_as_percent_of_the_mean_size": 2.8, "mean_absolute_difference_in_changes_between_members_as_percent_of_their_mean_size": 7.8}, "RPBE against r²SCAN+rVV10": {"on_each_member's_sign": {"agree": 4, "disagree": 0}, "on_each_pair's_order": {"agree": 6, "disagree": 0}, "mean_difference": 1.54, "mean_absolute_difference_as_percent_of_the_mean_size": 77.7, "mean_absolute_difference_in_changes_between_members_as_percent_of_their_mean_size": 28.3}}}, {"quantity": "the reaction energy, in eV", "methods_and_checks": ["A model of a step in thermal atomic layer etching. Materials and reagents are varied systematically, so this pair needn't be a known or workable etch. A star marks what is bound to the surface. Each gas is the one written molecule, though some would condense or form dimers, as those of Al and Ga do strongly. Plane-wave PAW DFT on slabs in the DFT code, with no zero-point terms. A learned potential proposed the structures, r²SCAN+rVV10 converged them, and any other method is a single point on those. This sort of step hasn't been checked against measurements on surfaces. RPBE has no dispersion term, so can put a state that dispersion binds, as it does a large adsorbed molecule, far too high. The methods' agreement is therefore also counted without it. A search with twice the effort and another seed led DFT to a highest saddle or a product over 0.1 eV lower in 8 of 28 repeated cases (by up to 1.19 eV), and to another sort of outcome in 3. On bare oxides alone, it found a lower one in 4 of 7."], "members": [{"member": "acac", "note": "O* + Hacac → O–H* + acac*. acac is acetylacetonate. The surface after is in the lowest form that was found with the ligand on that atom, and not the path's own. The surface's own O may have changed sites or bonds in it. Its own record lists a doubt.", "r²SCAN+rVV10": -3.21, "rev-vdW-DF2": -2.75, "RPBE": -1.45, "HSE06-D3(BJ)": -3.22, "ωB97M-V": -3.36}, {"member": "acnac", "note": "O* + Hacnac → O–H* + acnac*. acnac is 4-iminopent-2-en-2-olate. The surface after is in the lowest form that was found with the ligand on that atom, and not the path's own. The surface's own O may have changed sites or bonds in it. Its own record lists a doubt.", "r²SCAN+rVV10": -3.05, "rev-vdW-DF2": -2.63, "RPBE": -1.23, "HSE06-D3(BJ)": -3.12, "ωB97M-V": -3.18}, {"member": "hfac", "note": "O* + Hhfac → O–H* + hfac*. hfac is hexafluoroacetylacetonate. The surface after is in the lowest form that was found with the ligand on that atom, and not the path's own. The surface's own O may have changed sites or bonds in it. Its own record lists a doubt.", "r²SCAN+rVV10": -3.4, "rev-vdW-DF2": -2.92, "RPBE": -1.66, "HSE06-D3(BJ)": -3.37, "ωB97M-V": -3.49}, {"member": "tfac", "note": "O* + Htfac → O–H* + tfac*. tfac is trifluoroacetylacetonate. The surface after is in the lowest form that was found with the ligand on that atom, and not the path's own. The surface's own O may have changed sites or bonds in it. Its own record lists a doubt.", "r²SCAN+rVV10": -3.31, "rev-vdW-DF2": -2.83, "RPBE": -1.54, "HSE06-D3(BJ)": -3.29, "ωB97M-V": -3.45}], "agreement": {"margin": 0.03, "all methods but RPBE": {"on_each_member's_sign": {"agree": 4, "disagree": 0}, "on_each_pair's_order": {"agree": 6, "disagree": 0}}, "all methods": {"on_each_member's_sign": {"agree": 4, "disagree": 0}, "on_each_pair's_order": {"agree": 6, "disagree": 0}}, "rev-vdW-DF2 against r²SCAN+rVV10": {"on_each_member's_sign": {"agree": 4, "disagree": 0}, "on_each_pair's_order": {"agree": 6, "disagree": 0}, "mean_difference": 0.46, "mean_absolute_difference_as_percent_of_the_mean_size": 14.2, "mean_absolute_difference_in_changes_between_members_as_percent_of_their_mean_size": 17.4}, "HSE06-D3(BJ) against r²SCAN+rVV10": {"on_each_member's_sign": {"agree": 4, "disagree": 0}, "on_each_pair's_order": {"agree": 6, "disagree": 0}, "mean_difference": -0.0075, "mean_absolute_difference_as_percent_of_the_mean_size": 1.0, "mean_absolute_difference_in_changes_between_members_as_percent_of_their_mean_size": 28.7}, "ωB97M-V against r²SCAN+rVV10": {"on_each_member's_sign": {"agree": 4, "disagree": 0}, "on_each_pair's_order": {"agree": 6, "disagree": 0}, "mean_difference": -0.128, "mean_absolute_difference_as_percent_of_the_mean_size": 3.9, "mean_absolute_difference_in_changes_between_members_as_percent_of_their_mean_size": 16.5}, "RPBE against r²SCAN+rVV10": {"on_each_member's_sign": {"agree": 4, "disagree": 0}, "on_each_pair's_order": {"agree": 6, "disagree": 0}, "mean_difference": 1.77, "mean_absolute_difference_as_percent_of_the_mean_size": 54.7, "mean_absolute_difference_in_changes_between_members_as_percent_of_their_mean_size": 21.7}}}]}